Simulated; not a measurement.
{"formula": "ZnIn3AsTe4", "space_group": "P1", "property": "Raman spectrum", "method": {"name": "harmonic modes at Γ, from force constants by displacements in r²SCAN+rVV10, and Born charges and Raman tensors by perturbation theory in r²SCAN, with Placzek's formula for a powder's areas at 532 nm and 300 K, off resonance", "program": "The DFT code, with our own scripts for the modes, their symmetries and their areas", "known_error": "In our tests on 40 insulators, half of 110 measured Raman lines were met within 1.4%, and nine in ten within 7%; the line of largest area was the one that is measured strongest in 8 of 10 crystals (whose spectra we took from memory), and no efficiency was set against a measured one."}, "notes": ["Strongest means of largest area. Widths aren't calculated, and a narrow line may stand taller.", "Only a few kinds of bond are examined in naming a mode's motion, so it may also stretch others.", "Stability away from Γ wasn't calculated.", "The values leave out spin–orbit coupling.", "The remaining notes are on the crystal's structure and ground state.", "Without spin–orbit coupling, a narrow gap in r²SCAN+rVV10 of a compound of Sb, Te, Hg or Tl can be too wide as well as too narrow.", "With spin–orbit coupling a gap in r²SCAN+rVV10 is usually too narrow, so it needn't be nearer the real one than the gap without."], "caution": "Some of these results are doubtful; see the notes after them.", "structure": {"cell": {"a": 6.144, "b": 7.514, "c": 7.537, "alpha": 80.52, "beta": 65.92, "gamma": 65.89}, "sites": [["Zn", "1a", 0, 0, 0], ["In", "1a", 0.2187, 0.3897, 0.1859], ["In", "1a", 0.6089, 0.192, 0.6133], ["In", "1a", 0.7928, 0.5871, 0.8097], ["As", "1a", 0.6764, 0.2766, 0.9063], ["Te", "1a", 0.085, 0.062, 0.2972], ["Te", "1a", 0.2682, 0.5254, 0.493], ["Te", "1a", 0.4283, 0.8893, 0.685], ["Te", "1a", 0.8185, 0.7157, 0.127]], "relaxed_in": "r²SCAN+rVV10", "starting_structure": "a guess, made by putting other elements into another crystal's structure, and relaxing or resizing it with learned potentials"}, "values": {"lines_allowed_by_symmetry": 24, "strongest_line_cm-1": 90, "strongest_line_percent_of_area": 44, "strongest_line_efficiency_1e-9_per_cm_per_sr": 13000, "total_efficiency_1e-9_per_cm_per_sr": 30000, "lines": [{"frequency_cm-1": 55, "symmetry": "A", "area_percent_of_strongest": 9, "kinetic_energy_and_motion": "In 53%, Te 43%"}, {"frequency_cm-1": 57, "symmetry": "A", "area_percent_of_strongest": 12, "kinetic_energy_and_motion": "Te 49%, In 34%"}, {"frequency_cm-1": 59, "symmetry": "A", "area_percent_of_strongest": 11, "kinetic_energy_and_motion": "Te 52%, In 38%"}, {"frequency_cm-1": 62, "symmetry": "A", "area_percent_of_strongest": 12, "kinetic_energy_and_motion": "Te 54%, In 33%"}, {"frequency_cm-1": 68, "symmetry": "A", "area_percent_of_strongest": 3, "kinetic_energy_and_motion": "Te 41%, In 40%"}, {"frequency_cm-1": 69, "symmetry": "A", "area_percent_of_strongest": 8, "kinetic_energy_and_motion": "In 47%, Te 36%"}, {"frequency_cm-1": 72, "symmetry": "A", "area_percent_of_strongest": 10, "kinetic_energy_and_motion": "Te 50%, In 33%, Zn 15%"}, {"frequency_cm-1": 73, "symmetry": "A", "area_percent_of_strongest": 5, "kinetic_energy_and_motion": "Te 43%, In 34%"}, {"frequency_cm-1": 90, "symmetry": "A", "area_percent_of_strongest": 100, "kinetic_energy_and_motion": "Te 87%"}, {"frequency_cm-1": 129, "symmetry": "A", "area_percent_of_strongest": 25, "kinetic_energy_and_motion": "Te 70%"}, {"frequency_cm-1": 132, "symmetry": "A", "area_percent_of_strongest": 1, "kinetic_energy_and_motion": "Te 77%"}, {"frequency_cm-1": 132, "symmetry": "A", "area_percent_of_strongest": 2, "kinetic_energy_and_motion": "Te 79%"}, {"frequency_cm-1": 151, "symmetry": "A", "area_percent_of_strongest": 2, "kinetic_energy_and_motion": "In 44%, Te 42%"}, {"frequency_cm-1": 155, "symmetry": "A", "area_percent_of_strongest": 3, "kinetic_energy_and_motion": "Te 38%, In 34%, Zn 27%"}, {"frequency_cm-1": 159, "symmetry": "A", "area_percent_of_strongest": 3, "kinetic_energy_and_motion": "Te 44%, In 36%, Zn 20%"}, {"frequency_cm-1": 161, "symmetry": "A", "area_percent_of_strongest": 5, "kinetic_energy_and_motion": "In 53%, Te 44%"}, {"frequency_cm-1": 164, "symmetry": "A", "area_percent_of_strongest": 3, "kinetic_energy_and_motion": "In 52%, Te 42%"}, {"frequency_cm-1": 166, "symmetry": "A", "area_percent_of_strongest": 3, "kinetic_energy_and_motion": "In 51%, Te 34%"}, {"frequency_cm-1": 170, "symmetry": "A", "area_percent_of_strongest": 4, "kinetic_energy_and_motion": "In 46%, Te 33%, Zn 21%"}, {"frequency_cm-1": 171, "symmetry": "A", "area_percent_of_strongest": 3, "kinetic_energy_and_motion": "In 52%, Te 46%"}, {"frequency_cm-1": 174, "symmetry": "A", "area_percent_of_strongest": 2, "kinetic_energy_and_motion": "Zn 60%, Te 35%"}, {"frequency_cm-1": 216, "symmetry": "A", "area_percent_of_strongest": 1, "kinetic_energy_and_motion": "As 67%, In 31%; stretches In–As"}, {"frequency_cm-1": 218, "symmetry": "A", "area_percent_of_strongest": 1, "kinetic_energy_and_motion": "As 67%, In 30%; stretches In–As"}, {"frequency_cm-1": 223, "symmetry": "A", "area_percent_of_strongest": 2, "kinetic_energy_and_motion": "As 63%, Zn 25%; stretches Zn–As"}], "optical_modes_by_where_symmetry_allows_them": {"Raman and infrared": "24A"}, "mean_electronic_permittivity": 9.39}, "ground_state": {"method": "r²SCAN+rVV10", "program": "dft", "energy_above_hull_meV_per_atom": 1, "magnetic_order": "none"}, "notes_on_the_results": {"notes": ["In the vibration at 90 cm⁻¹, with the largest move of an atom taken as 0.1 Å, the first-order changes of length include +0.04 Å for Zn–As (2.46 Å long), +0.03 Å for In–As (2.62 Å long), +0.03 to +0.04 Å for Zn–Te (2.65 to 2.67 Å long, and changing most at 2.65) and +0.01 to +0.03 Å for In–Te (2.80 to 2.84 Å long, and changing most at 2.82).", "For the three strongest lines, the sites with at least 15% of the kinetic energy are: Te3 (26%), Te1 (24%), Te4 (20%) and Te2 (17%) in the A line at 90 cm⁻¹; Te3 (21%), Te4 (19%) and Te1 (18%) in the A line at 129 cm⁻¹; In3 (24%) in the A line at 57 cm⁻¹. An element's sites are numbered in the structure's order.", "With a least direct gap of only 1.12 eV in r²SCAN+rVV10, the Raman strengths are rough, and in our test a gap of 1.2 eV gave ZnO the wrong strongest line. They grow fast as a gap narrows, so any error in the gap shows in them, and a laser of 2.33 eV that is near the real gap, or above it, gives other strengths, by resonance.", "Polar modes are given at their transverse frequencies, with only the Raman area that is scattered within about 15 cm⁻¹ of those. Their longitudinal and oblique waves scatter at other frequencies, up to 230 cm⁻¹, and are left out of the lines, the total and the shares."]}, "run_times": {"this_property": ["r²SCAN+rVV10 finite-difference Γ-point phonons with their ground state (9 atoms, 80 k-points): 7.0 min on 16 vCPUs (Intel Xeon).", "r²SCAN DFPT permittivity and Born charges with their ground state (9 atoms, 80 k-points, 252-point k-mesh for the density and further k-points of its own for the field's response): 7.3 min on 16 vCPUs (Intel Xeon).", "r²SCAN DFPT Raman tensors and χ⁽²⁾ with their ground state (9 atoms, 36 k-points, 441-point k-mesh for the density and further k-points of its own for the field's response): 1.7 h on 16 vCPUs (Intel Xeon).", "Together these used 31 vCPU-hours."]}}